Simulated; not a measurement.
{"material": "R-3m BaTiF₆(11-20) on P-3m1 GeSb₄Te₇(0001)", "family": "junctions of semiconductors and insulators", "design": {"substrate": "GeSb4Te7", "film": "BaTiF6", "fit": 1}, "method": "Our DFT code. r²SCAN+rVV10 with PAW at 480 eV and a dipole correction, on two stoichiometric slabs that meet at one interface, in vacuum. A metal's slab is about 12 Å thick, and another's about 18 to 22 Å, or less in the densest crystals. The learned potential PET-MAD, with D3, thins the strained film, relaxes each slab's far face, and searches the placings of a few stored endings. It moves a magnetic metal, and some other magnets, only as a whole, and those thin as a usual metal does. For up to three pairs of endings, DFT then relaxes up to 6 Å on each side of the interface, with the rest of the film rigid, and the same atoms of each slab alone. The values are those of the pair with the highest work of separation less the cost of its two cuts, which is the potential's less what the bare slabs gain in DFT. Band edges are the unstrained bulk crystals' in HSE06, plus spin–orbit shifts from r²SCAN in VASP where an element is as heavy as Cu (in a magnet, only with Se, Br, Te or I). They are lined up by the atoms' potentials in each slab's middle, and followed to the interface along any field there. Where a metal's carriers enter r²SCAN's own bands, they are read just behind the relaxed atoms. The crystals were relaxed once beforehand in VASP's r²SCAN+rVV10, and PET-MAD ranked their faces.", "check_against_measurements": {"summary": "The valence offsets were compared with published measurements on 103 pairs, whatever face was measured, and the conduction offsets on 40, many of them derived from measured gaps. They were 0.91 and 0.93 eV off (root mean square). Half of the valence offsets were within 0.38 eV, but 19 missed by over 1 eV, and the worst by 3.9 eV. Sorted afterwards, those with a face that is said to be made neutral by a partly filled plane, or with a warning of a field, did no better than predicting no change, and those with a gap of over 6 eV were about 1.2 eV off. The work and the dipole are unchecked. About a fifth of the library was added after this comparison: most of its magnets, ordered alloys and semimetals, every crystal of over 24 atoms, and those with Pr, Nd or a noble gas.", "properties": {"valence offset": {"bar": "missed, with a mean error in a change of 0.92 eV, against a bar of 0.35 and 1.76 for predicting no change", "least_change_taken_as_resolved": "0.95 eV"}, "conduction offset": {"bar": "missed, with a mean error in a change of 0.70 eV, against a bar of 0.35 and 1.42 for predicting no change", "least_change_taken_as_resolved": "0.95 eV"}}}, "no_result": "The band edges of bulk GeSb₄Te₇ couldn't be calculated, so no DFT was run on the interface. The electrons did not reach self-consistency.", "run_times": ["r²SCAN+rVV10 potentials and edges of a bulk crystal in our DFT code, 2 runs (8 to 12 atoms): 5 to 17 s each on 16 vCPUs (AMD EPYC).", "HSE06 band edges of a bulk crystal in our DFT code, 2 runs (8 to 12 atoms): 7 to 36 s each on 16 vCPUs (AMD EPYC).", "structure search with the learned potential PET-MAD and D3 (192 atoms): 499 s on 16 vCPUs (AMD EPYC)."]}